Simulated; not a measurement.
{"material": "P6/mmm CoSn(0001) on P4/nmm SmSF(001)", "family": "metals on semiconductors and insulators", "design": {"substrate": "SmSF", "film": "CoSn", "fit": 1}, "method": "One abrupt interface between two stoichiometric slabs in vacuum, at 0 K, with the film strained to the substrate. Indices are on the axes of each space group's standard setting. Each crystal was relaxed beforehand in r²SCAN+rVV10 in VASP. The learned potential PET-MAD ranked its faces and endings, and with D3 chose the arrangement, and but for magnetic metals and some other magnets set the film's thinning and inner displacements and each slab's far face, which DFT holds as they are. r²SCAN+rVV10 in our DFT code (PAW, 480 eV, dipole correction) relaxed up to 6 Å on each side of the interface, and the same atoms of each slab alone, for up to three pairs of endings. The values are those of the pair with the highest work of separation less the cost of its two cuts, which is the potential's less what the bare slabs gain in DFT. Band edges are those of the unstrained bulk crystals in HSE06, plus any spin–orbit shift from r²SCAN in VASP, lined up by the atoms' potentials in each slab's middle, and followed to the interface along any field there.", "check_against_measurements": {"summary": "The barriers were compared with published measurements on 249 pairs, whatever face was measured and with a pair's two barriers related by its measured gap, and were 0.45 eV off for electrons and 0.53 for holes (root mean square), with the largest misses on wide gaps. Their differences between two substrates under one metal beat predicting none, though for electrons only narrowly without the gaps of over 5 eV, but those between two metals on one substrate didn't: they were 0.44 eV off against 0.38, though 70% of those measured at 0.2 eV or more had the right sign. The works were compared with those of 62 pairs, mostly from liquid drops on ceramics or glass and then raised by 28% (the median by which the solid metals' calculated surface energies exceed their liquids' measured surface tensions), and were 0.76 J/m² too high on average, most of all on nitrides, SiC and diamond, and their differences were worse than predicting none (1.04 against 0.54 J/m²). The dipole is unchecked. Where two metals' barriers were calculated to differ by 0.65 eV or more, the measured difference was typically a third of that, so a ranking of metals is the calculation's, and may not hold in real contacts. The 25 electron barriers that were calculated at 0.6 eV or less, with 1.5 eV or more for holes, were 0.5 eV too low on average. About a fifth of the library was added after this comparison: most of its magnets, ordered alloys and semimetals, every crystal of over 24 atoms, and those with Pr, Nd or a noble gas. Eleven electron barriers with those metals, seven of them Cr's, were then 0.77 eV off, or 0.43 without Cr on BN, which was 2.2 eV too low. Three more were stopped unfinished.", "properties": {"electron barrier": {"bar": "missed, with an error in a change of substrate of 0.63 eV, against a bar of 0.40 and 1.31 for predicting no change", "least_change_taken_as_resolved": "0.65 eV"}, "hole barrier": {"bar": "missed, with an error in a change of substrate of 0.80 eV, against a bar of 0.40 and 1.71 for predicting no change", "least_change_taken_as_resolved": "0.8 eV"}}, "failed": {"a barrier's change between two metals on one substrate": "an error of 0.44 eV, against a bar of 0.40 and 0.38 for predicting no change", "work of separation": "an error in a change of 1.04 J/m², against a bar of 0.45 and 0.54 for predicting no change"}}, "known_limit": "Against measurements of liquid metals on crystals with a gap, this method's works of separation did worse than predicting no change. They are those of ideal, clean faces, and can be many times the measured ones, above all on diamond, SiC and nitrides. Where our DFT code holds a lanthanide's 4f shell in the core, it uses pslibrary's PAW files with an added f projector. That projector was set by agreement with VASP, so a repeat in VASP isn't wholly independent.", "warnings": ["CoSn is taken to have no magnetic order, and so has no spin here, whether or not r²SCAN would give it a moment.", "The 4f electrons of Sm are held in the core, as for a trivalent atom, by pslibrary's PAW files with an added f projector that was set by agreement with VASP.", "Nothing tests how far the two crystals would react in time, or whether this interface could be grown. Other faces, endings or oxygen contents can give very different values."], "caution": "Some of these results are doubtful; see the notes after them.", "substrate": {"formula": "SmSF", "space_group": "P4/nmm", "lattice_lengths_A": [3.866, 3.866, 6.854], "face": "(001)", "cells_in_the_ending": 1, "outer_planes_before_relaxing": "S, Sm at 0.9 Å, F₂ at 2.4 Å", "on_the_relaxed_bare_face": "each element's outermost atom lies at a depth of 0.0 Å for S, 0.9 Å for Sm and 2.5 Å for F", "hse06_gap_eV": 2.04, "r2scan_rvv10_gap_without_spin_orbit_coupling_eV": 1.6, "spin_orbit_coupling_included": true, "bare_ionisation_energy_eV": 7.13, "bare_electron_affinity_eV": 5.09}, "film": {"formula": "CoSn", "space_group": "P6/mmm", "lattice_lengths_A": [5.231, 5.231, 4.174], "face": "(0001)", "cells_in_the_ending": 1, "outer_planes_before_relaxing": "Co₃Sn, Sn₂ at 2.1 Å", "on_the_relaxed_bare_face": "each element's outermost atom lies at a depth of 0.0 Å for Sn and 0.3 Å for Co", "note": "The lattice lengths are the unstrained crystal's, and the bare levels the strained film's.", "bare_work_function_eV": 4.74}, "fit": "3 cells of CoSn(0001) on 5 of SmSF(001), with [11-20] along [110], in 74.7 Å² and 144 atoms; the film is strained by +4.5% and +0.6% in the plane and −1.3% along its normal", "values": {"electron_barrier_eV": -0.06, "hole_barrier_eV": 2.1, "work_of_separation_J_per_m2": 1.51, "shortest_distance_across_A": 2.12, "interface_dipole_eV": -0.3}, "standard_errors": {"electron_barrier_eV": 0.2, "hole_barrier_eV": 0.2, "interface_dipole_eV": 0.2}, "definitions": {"electron_barrier_eV": "The substrate's conduction edge less the Fermi level.", "hole_barrier_eV": "The Fermi level less the substrate's valence edge.", "work_of_separation_J_per_m2": "The energy to part the interface into two relaxed slabs, with the film still strained.", "shortest_distance_across_A": "The shortest distance between an atom of the substrate and one of the film.", "interface_dipole_eV": "How far joining raises the film's levels against the substrate's, from where a common vacuum level puts them.", "standard_errors": "Rough allowances for tied endings, a field in a slab, charge in r²SCAN's bands or a semimetal's gap on the k-mesh. They aren't statistical, and leave out the method's own error."}, "search": ["the learned potential PET-MAD, with D3's dispersion, relaxed 30 placings of 3 pairs of endings, and has a work of separation of 1.76 J/m² for this one", "SmSF ends, before relaxing and in one cell of its face, in S, Sm at 0.9 Å, F₂ at 2.4 Å", "CoSn ends, before relaxing and in one cell of its face, in Co₃Sn, Sn₂ at 2.1 Å", "the potential has no spin, and was given Y in place of Sm"], "other_endings": ["in the same DFT with CoSn ending in Sn₂, Co₃Sn at 2.1 Å, which ranks 1.12 J/m² behind: electron barrier −0.11 eV, hole barrier 2.15 eV, dipole −0.39 eV and work of separation 0.39 J/m², with a bare work function of 4.59 eV for CoSn and Sn–S nearest across (its joined cell's furthest atom, of Sm, moved 0.20 Å; less sure, for charge in r²SCAN's own bands and a negative barrier)", "in the same DFT with CoSn ending in Sn, Co₃Sn at 2.1 Å (the cut goes through a plane of Sn₂, and leaves it partly filled, with Sn), which ranks 1.17 J/m² behind: electron barrier −0.14 eV, hole barrier 2.18 eV, dipole −0.34 eV and work of separation 0.40 J/m², with a bare work function of 4.61 eV for CoSn and Sn–S nearest across (its joined cell's furthest atom, of Sn, moved 0.31 Å; less sure, for charge in r²SCAN's own bands and a negative barrier)"], "bonding": "shortest distance across 2.12 Å (Co–S, the film's atom first); contacts within 1.17 times their covalent radii and 0.7 Å of both atoms' shortest: Co–S 13.4 per nm² at 2.12–2.36 Å, Sn–S 1.3 per nm² at 2.54 Å, Co–Sm 1.3 per nm² at 2.91 Å, Sn–Sm 2.7 per nm² at 3.48 Å", "structure": {"cell_A": [[3.866, 3.866, 0.0], [-11.599, 7.732, 0.0], [0.0, 0.0, 44.8]], "symbols": "S Sm F F Sm S S Sm F F Sm S S Sm F F Sm S S Sm F F Sm S S Sm F F Sm S S Sm F F Sm S S Sm F F Sm S S Sm F F Sm S S Sm F F Sm S S Sm F F Sm S S Sm F F Sm S S Sm F F Sm S S Sm F F Sm S S Sm F F Sm S S Sm F F Sm S Sn Sn Co Co Co Sn Sn Sn Co Co Co Sn Sn Sn Co Co Co Sn Sn Sn Co Co Co Sn Sn Sn Co Co Co Sn Sn Sn Co Co Co Sn Sn Sn Co Co Co Sn Sn Sn Co Co Co Sn Sn Sn Co Co Co Sn", "substrate_atoms": 90, "positions_from_the_learned_potential_A": [[-5.79, 7.73, 7.15], [-7.72, 9.66, 8.08], [-7.72, 7.73, 9.58], [-5.8, 9.67, 9.58], [-5.8, 7.73, 11.11], [-7.73, 9.67, 11.91], [-5.8, 7.73, 13.93], [-7.73, 9.67, 14.79], [-7.73, 7.73, 16.35], [-5.8, 9.67, 16.35], [-5.8, 7.73, 17.91], [-7.73, 9.67, 18.77], [-5.8, 7.73, 20.78], [-7.73, 9.66, 21.53], [-7.71, 7.68, 23.24], [-5.74, 9.65, 23.24], [-5.78, 7.72, 24.58], [-7.87, 9.8, 25.59], [-1.93, 3.87, 7.15], [-3.86, 5.8, 8.08], [-3.86, 3.87, 9.58], [-1.93, 5.8, 9.58], [-1.94, 3.87, 11.11], [-3.87, 5.8, 11.91], [-1.93, 3.87, 13.93], [-3.87, 5.8, 14.79], [-3.87, 3.87, 16.35], [-1.93, 5.8, 16.35], [-1.93, 3.87, 17.91], [-3.87, 5.8, 18.77], [-1.93, 3.87, 20.78], [-3.85, 5.78, 21.55], [-3.87, 3.91, 23.22], [-1.97, 5.82, 23.21], [-1.93, 3.86, 24.7], [-3.98, 5.92, 25.61], [-5.79, 3.87, 7.15], [-7.72, 5.8, 8.08], [-3.86, 7.73, 9.58], [-5.8, 5.8, 9.58], [-1.94, 7.73, 11.11], [-7.73, 5.8, 11.91], [-1.93, 7.73, 13.93], [-7.73, 5.8, 14.79], [-3.87, 7.73, 16.35], [-5.8, 5.8, 16.35], [-1.93, 7.73, 17.91], [-7.73, 5.8, 18.77], [-1.93, 7.73, 20.78], [-7.75, 5.81, 21.56], [-3.86, 7.72, 23.15], [-5.79, 5.8, 23.15], [-1.92, 7.72, 24.58], [-7.56, 5.64, 25.61], [-9.66, 7.73, 7.15], [0.01, 1.93, 8.08], [-11.59, 7.73, 9.58], [-9.66, 9.67, 9.58], [-9.67, 7.73, 11.11], [-0.0, 1.93, 11.91], [-9.67, 7.73, 13.93], [-0.0, 1.93, 14.79], [0.0, 0.0, 16.35], [1.93, 1.93, 16.35], [-9.67, 7.73, 17.91], [-0.0, 1.93, 18.77], [-9.67, 7.73, 20.78], [0.0, 1.93, 21.58], [-7.7, 11.46, 23.03], [-9.53, 9.64, 23.02], [-9.66, 7.73, 24.73], [0.0, 1.93, 24.87], [1.94, 3.87, 7.15], [0.01, 5.8, 8.08], [0.01, 3.87, 9.58], [-1.93, 1.93, 9.58], [1.93, 3.87, 11.11], [0.0, 5.8, 11.91], [1.93, 3.87, 13.93], [0.0, 5.8, 14.79], [-0.0, 3.87, 16.35], [-1.93, 1.93, 16.35], [1.93, 3.87, 17.91], [0.0, 5.8, 18.77], [1.93, 3.87, 20.78], [-0.01, 5.8, 21.52], [-0.04, 3.99, 23.02], [-2.07, 1.98, 23.03], [1.92, 3.88, 24.38], [0.08, 5.72, 25.57], [0.88, 4.91, 37.65], [-2.09, 4.02, 37.65], [-0.61, 4.47, 35.54], [-3.19, 5.11, 35.55], [-2.55, 2.54, 35.55], [-1.26, 7.04, 35.57], [0.89, 4.91, 33.49], [-2.1, 4.03, 33.49], [-0.61, 4.45, 31.46], [-3.18, 5.11, 31.44], [-2.51, 2.53, 31.46], [-1.25, 7.04, 31.25], [0.88, 4.91, 29.43], [-2.07, 4.0, 29.41], [-0.6, 4.51, 27.33], [-3.16, 5.09, 27.4], [-2.57, 2.53, 27.33], [-1.29, 7.09, 27.96], [-9.43, 7.49, 37.65], [-8.54, 10.47, 37.65], [-7.05, 10.91, 35.54], [1.97, 3.82, 35.55], [-8.99, 8.98, 35.55], [0.03, 1.89, 35.57], [-9.42, 7.49, 33.49], [-8.54, 10.47, 33.49], [-7.06, 10.94, 31.47], [1.97, 3.82, 31.46], [-9.01, 8.98, 31.47], [0.04, 1.89, 31.49], [-9.45, 7.52, 29.42], [-8.54, 10.47, 29.44], [-7.05, 10.89, 27.35], [1.98, 3.82, 27.47], [-8.96, 8.98, 27.35], [0.03, 1.9, 27.41], [-4.28, 6.2, 37.65], [-7.25, 5.31, 37.65], [-5.76, 5.76, 35.54], [-8.34, 6.4, 35.55], [-3.83, 7.69, 35.55], [-6.41, 8.33, 35.57], [-4.27, 6.2, 33.49], [-7.25, 5.32, 33.49], [-5.76, 5.76, 31.42], [-8.33, 6.4, 31.44], [-3.83, 7.69, 31.42], [-6.41, 8.34, 31.25], [-4.28, 6.21, 29.36], [-7.25, 5.31, 29.35], [-5.77, 5.77, 27.11], [-8.38, 6.43, 27.39], [-3.82, 7.7, 27.09], [-6.38, 8.32, 27.95]], "relaxed_positions_A": [[-5.79, 7.73, 7.15], [-7.72, 9.66, 8.08], [-7.72, 7.73, 9.58], [-5.8, 9.67, 9.58], [-5.8, 7.73, 11.11], [-7.73, 9.67, 11.91], [-5.8, 7.73, 13.93], [-7.73, 9.67, 14.79], [-7.73, 7.73, 16.35], [-5.8, 9.67, 16.35], [-5.8, 7.73, 17.91], [-7.73, 9.67, 18.77], [-5.8, 7.73, 20.78], [-7.73, 9.67, 21.61], [-7.72, 7.69, 23.26], [-5.76, 9.65, 23.27], [-5.8, 7.73, 24.72], [-7.78, 9.72, 25.75], [-1.93, 3.87, 7.15], [-3.86, 5.8, 8.08], [-3.86, 3.87, 9.58], [-1.93, 5.8, 9.58], [-1.94, 3.87, 11.11], [-3.87, 5.8, 11.91], [-1.93, 3.87, 13.93], [-3.87, 5.8, 14.79], [-3.87, 3.87, 16.35], [-1.93, 5.8, 16.35], [-1.93, 3.87, 17.91], [-3.87, 5.8, 18.77], [-1.93, 3.87, 20.78], [-3.86, 5.79, 21.62], [-3.88, 3.9, 23.26], [-1.97, 5.82, 23.26], [-1.95, 3.88, 24.8], [-3.99, 5.93, 25.76], [-5.79, 3.87, 7.15], [-7.72, 5.8, 8.08], [-3.86, 7.73, 9.58], [-5.8, 5.8, 9.58], [-1.94, 7.73, 11.11], [-7.73, 5.8, 11.91], [-1.93, 7.73, 13.93], [-7.73, 5.8, 14.79], [-3.87, 7.73, 16.35], [-5.8, 5.8, 16.35], [-1.93, 7.73, 17.91], [-7.73, 5.8, 18.77], [-1.93, 7.73, 20.78], [-7.74, 5.81, 21.62], [-3.87, 7.73, 23.22], [-5.8, 5.8, 23.22], [-1.93, 7.73, 24.72], [-7.6, 5.67, 25.76], [-9.66, 7.73, 7.15], [0.01, 1.93, 8.08], [-11.59, 7.73, 9.58], [-9.66, 9.67, 9.58], [-9.67, 7.73, 11.11], [0.0, 1.93, 11.91], [-9.67, 7.73, 13.93], [0.0, 1.93, 14.79], [0.0, 0.0, 16.35], [1.93, 1.93, 16.35], [-9.67, 7.73, 17.91], [0.0, 1.93, 18.77], [-9.67, 7.73, 20.78], [0.0, 1.93, 21.71], [-7.7, 11.48, 23.14], [-9.54, 9.63, 23.14], [-9.65, 7.72, 24.81], [0.0, 1.93, 24.99], [1.94, 3.87, 7.15], [0.01, 5.8, 8.08], [0.01, 3.87, 9.58], [-1.93, 1.93, 9.58], [1.93, 3.87, 11.11], [0.0, 5.8, 11.91], [1.93, 3.87, 13.93], [0.0, 5.8, 14.79], [0.0, 3.87, 16.35], [-1.93, 1.93, 16.35], [1.93, 3.87, 17.91], [0.0, 5.8, 18.77], [1.93, 3.87, 20.78], [-0.0, 5.8, 21.6], [-0.03, 3.99, 23.14], [-2.06, 1.97, 23.14], [1.93, 3.87, 24.73], [0.05, 5.75, 25.75], [0.85, 4.95, 37.82], [-2.13, 4.06, 37.82], [-0.64, 4.51, 35.72], [-3.22, 5.15, 35.73], [-2.58, 2.57, 35.72], [-1.29, 7.08, 35.75], [0.85, 4.95, 33.67], [-2.13, 4.06, 33.67], [-0.64, 4.47, 31.63], [-3.21, 5.15, 31.61], [-2.54, 2.57, 31.63], [-1.28, 7.08, 31.42], [0.84, 4.96, 29.6], [-2.11, 4.04, 29.56], [-0.62, 4.52, 27.5], [-3.22, 5.14, 27.57], [-2.58, 2.56, 27.5], [-1.31, 7.11, 28.09], [-9.46, 7.53, 37.82], [-8.57, 10.51, 37.82], [-7.09, 10.95, 35.72], [1.93, 3.86, 35.73], [-9.02, 9.02, 35.72], [-0.0, 1.93, 35.75], [-9.46, 7.53, 33.67], [-8.58, 10.51, 33.67], [-7.09, 10.98, 31.63], [1.94, 3.86, 31.62], [-9.05, 9.02, 31.63], [0.0, 1.93, 31.62], [-9.49, 7.55, 29.56], [-8.57, 10.5, 29.6], [-7.1, 10.94, 27.51], [1.94, 3.86, 27.64], [-9.01, 9.03, 27.5], [0.0, 1.93, 27.53], [-4.31, 6.24, 37.82], [-7.28, 5.35, 37.82], [-5.8, 5.8, 35.72], [-8.38, 6.44, 35.73], [-3.87, 7.73, 35.72], [-6.45, 8.37, 35.75], [-4.3, 6.24, 33.67], [-7.29, 5.35, 33.67], [-5.8, 5.79, 31.6], [-8.38, 6.44, 31.61], [-3.86, 7.73, 31.6], [-6.44, 8.38, 31.42], [-4.32, 6.25, 29.54], [-7.27, 5.34, 29.54], [-5.8, 5.8, 27.28], [-8.38, 6.44, 27.57], [-3.86, 7.73, 27.29], [-6.42, 8.35, 28.09]], "largest_force_eV_per_A": 0.049}, "notes_on_the_results": {"warnings": ["The Fermi level has reached r²SCAN's own conduction band, whose carriers hold it back, so the barriers are less sure. The edges are read just behind the relaxed atoms.", "A negative barrier's size isn't reliable, since the edges were corrected after the charge had settled, and the k-mesh misses the band's extremum. It means that there is little or no barrier, and that the other is about the gap."]}, "run_times": ["structure search with the learned potential PET-MAD and D3 (144 atoms): 301 s on 16 vCPUs (AMD EPYC).", "r²SCAN+rVV10 potentials and edges of a bulk crystal in our DFT code (6 atoms): 4 s on 16 vCPUs (AMD EPYC).", "HSE06 band edges of a bulk crystal in our DFT code (6 atoms): 72 s on 16 vCPUs (Intel Xeon).", "r²SCAN+rVV10 relaxation of a slab in our DFT code, 7 runs (54 to 144 atoms): 67 to 1,606 s each on 16 vCPUs (AMD EPYC, Intel Xeon).", "r²SCAN+rVV10 single point of a slab in our DFT code, 7 runs (54 to 144 atoms): 46 to 309 s each on 16 vCPUs (AMD EPYC, Intel Xeon)."]}